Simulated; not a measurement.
{"series": "The 180° wall on (010), with the tetragonal pattern kept and the polar layers in register, moving so that each oxygen stays within its own tetrahedron of cations, with W in place of a cation, with a charge of +2, at (0, 0, 0) of the non-polar parent's cell, in a supercell of 216 sites", "what_changes": "the crystal", "about": "These values are gathered from the members' own records, and the series may have further members that aren't given here. A pair of members is compared in the methods that have both. The methods disagree on it if two put it in opposite orders, each by more than any stated margin, and it's otherwise too close to tell if one is within that margin. Signs are counted likewise. A percentage is null where the mean size is within the margin. Agreement between methods doesn't show that they're right.", "quantities": [{"quantity": "the defect's binding energy to the wall, in eV", "methods_and_checks": ["Plane-wave PAW DFT at 0 K in the DFT code. The structures are r²SCAN+rVV10's, and the other methods are single points on those, scaled to their own lattices. No measured binding energy was found. In cells of 1.5 to 2.25 times the area, those of 54 cases in wurtzites changed on average by 7% of their mean size (one more took another form), three in PbTiO₃ by 27% and nine in HfO₂ by 23%."], "members": [{"member": "HfO₂", "r²SCAN+rVV10": 0.629, "r²SCAN": 0.657, "PBEsol": 0.577, "LDA": 0.525, "HSE06": 0.712}, {"member": "Hf₀.₅Zr₀.₅O₂ (ordered, in planes that alternate along c)", "note": "At 1 of its places the flat wall was no minimum, and all or part of it moved with no barrier.", "r²SCAN+rVV10": 0.625, "r²SCAN": 0.642, "PBEsol": 0.561, "LDA": 0.535, "HSE06": 0.68}], "agreement": {"margin": 0.02, "all methods": {"on_each_member's_sign": {"agree": 2, "disagree": 0}, "on_each_pair's_order": {"agree": 0, "disagree": 0, "too_close_to_tell": 1}}, "r²SCAN against r²SCAN+rVV10": {"on_each_member's_sign": {"agree": 2, "disagree": 0}, "on_each_pair's_order": {"agree": 0, "disagree": 0, "too_close_to_tell": 1}, "mean_difference": 0.0225, "mean_absolute_difference_as_percent_of_the_mean_size": 3.6, "mean_absolute_difference_in_changes_between_members_as_percent_of_their_mean_size": null}, "PBEsol against r²SCAN+rVV10": {"on_each_member's_sign": {"agree": 2, "disagree": 0}, "on_each_pair's_order": {"agree": 0, "disagree": 0, "too_close_to_tell": 1}, "mean_difference": -0.058, "mean_absolute_difference_as_percent_of_the_mean_size": 9.3, "mean_absolute_difference_in_changes_between_members_as_percent_of_their_mean_size": null}, "LDA against r²SCAN+rVV10": {"on_each_member's_sign": {"agree": 2, "disagree": 0}, "on_each_pair's_order": {"agree": 0, "disagree": 0, "too_close_to_tell": 1}, "mean_difference": -0.097, "mean_absolute_difference_as_percent_of_the_mean_size": 15.5, "mean_absolute_difference_in_changes_between_members_as_percent_of_their_mean_size": null}, "HSE06 against r²SCAN+rVV10": {"on_each_member's_sign": {"agree": 2, "disagree": 0}, "on_each_pair's_order": {"agree": 0, "disagree": 0, "too_close_to_tell": 1}, "mean_difference": 0.069, "mean_absolute_difference_as_percent_of_the_mean_size": 11.0, "mean_absolute_difference_in_changes_between_members_as_percent_of_their_mean_size": null}}}, {"quantity": "the barrier of the step through the defect, as the mean of its two directions, less the clean wall's, in eV", "methods_and_checks": ["Plane-wave PAW DFT at 0 K in the DFT code. The structures are r²SCAN+rVV10's, and the other methods are single points on those, scaled to their own lattices. These barriers are for a periodic cell, and none has been checked against a measurement. In AlN eight defects' effects on one changed by 100% of their mean size, on average, in a cell of twice the area."], "members": [{"member": "HfO₂", "note": "The LDA's value may leave out a well halfway through the step.", "r²SCAN+rVV10": 0.314, "r²SCAN": 0.302, "PBEsol": 0.317, "LDA": 0.356, "HSE06": 0.362}, {"member": "Hf₀.₅Zr₀.₅O₂ (ordered, in planes that alternate along c)", "note": "At 1 of its places the flat wall was no minimum, and all or part of it moved with no barrier. The LDA's value may leave out a well halfway through the step.", "r²SCAN+rVV10": 0.332, "r²SCAN": 0.312, "PBEsol": 0.346, "LDA": 0.403, "HSE06": 0.378}], "agreement": {"margin": 0.02, "all methods": {"on_each_member's_sign": {"agree": 2, "disagree": 0}, "on_each_pair's_order": {"agree": 0, "disagree": 0, "too_close_to_tell": 1}}, "r²SCAN against r²SCAN+rVV10": {"on_each_member's_sign": {"agree": 2, "disagree": 0}, "on_each_pair's_order": {"agree": 0, "disagree": 0, "too_close_to_tell": 1}, "mean_difference": -0.016, "mean_absolute_difference_as_percent_of_the_mean_size": 5.0, "mean_absolute_difference_in_changes_between_members_as_percent_of_their_mean_size": null}, "PBEsol against r²SCAN+rVV10": {"on_each_member's_sign": {"agree": 2, "disagree": 0}, "on_each_pair's_order": {"agree": 0, "disagree": 0, "too_close_to_tell": 1}, "mean_difference": 0.0085, "mean_absolute_difference_as_percent_of_the_mean_size": 2.6, "mean_absolute_difference_in_changes_between_members_as_percent_of_their_mean_size": null}, "LDA against r²SCAN+rVV10": {"on_each_member's_sign": {"agree": 2, "disagree": 0}, "on_each_pair's_order": {"agree": 0, "disagree": 0, "too_close_to_tell": 1}, "mean_difference": 0.0565, "mean_absolute_difference_as_percent_of_the_mean_size": 17.5, "mean_absolute_difference_in_changes_between_members_as_percent_of_their_mean_size": null}, "HSE06 against r²SCAN+rVV10": {"on_each_member's_sign": {"agree": 2, "disagree": 0}, "on_each_pair's_order": {"agree": 0, "disagree": 0, "too_close_to_tell": 1}, "mean_difference": 0.047, "mean_absolute_difference_as_percent_of_the_mean_size": 14.6, "mean_absolute_difference_in_changes_between_members_as_percent_of_their_mean_size": null}}}, {"quantity": "the highest climb to pass the defect, in the harder direction, less the clean wall's barrier, in eV", "methods_and_checks": ["Plane-wave PAW DFT at 0 K in the DFT code. The structures are r²SCAN+rVV10's, and the other methods are single points on those, scaled to their own lattices. These barriers are for a periodic cell, and none has been checked against a measurement. In AlN eight defects' effects on one changed by 100% of their mean size, on average, in a cell of twice the area."], "members": [{"member": "HfO₂", "note": "The LDA's value may leave out a well halfway through the step.", "r²SCAN+rVV10": 0.63, "r²SCAN": 0.658, "PBEsol": 0.578, "LDA": 0.527, "HSE06": 0.713}, {"member": "Hf₀.₅Zr₀.₅O₂ (ordered, in planes that alternate along c)", "note": "At 1 of its places the flat wall was no minimum, and all or part of it moved with no barrier. The LDA's value may leave out a well halfway through the step.", "r²SCAN+rVV10": 0.625, "r²SCAN": 0.642, "PBEsol": 0.561, "LDA": 0.536, "HSE06": 0.681}], "agreement": {"margin": 0.02, "all methods": {"on_each_member's_sign": {"agree": 2, "disagree": 0}, "on_each_pair's_order": {"agree": 0, "disagree": 0, "too_close_to_tell": 1}}, "r²SCAN against r²SCAN+rVV10": {"on_each_member's_sign": {"agree": 2, "disagree": 0}, "on_each_pair's_order": {"agree": 0, "disagree": 0, "too_close_to_tell": 1}, "mean_difference": 0.0225, "mean_absolute_difference_as_percent_of_the_mean_size": 3.6, "mean_absolute_difference_in_changes_between_members_as_percent_of_their_mean_size": null}, "PBEsol against r²SCAN+rVV10": {"on_each_member's_sign": {"agree": 2, "disagree": 0}, "on_each_pair's_order": {"agree": 0, "disagree": 0, "too_close_to_tell": 1}, "mean_difference": -0.058, "mean_absolute_difference_as_percent_of_the_mean_size": 9.2, "mean_absolute_difference_in_changes_between_members_as_percent_of_their_mean_size": null}, "LDA against r²SCAN+rVV10": {"on_each_member's_sign": {"agree": 2, "disagree": 0}, "on_each_pair's_order": {"agree": 0, "disagree": 0, "too_close_to_tell": 1}, "mean_difference": -0.096, "mean_absolute_difference_as_percent_of_the_mean_size": 15.3, "mean_absolute_difference_in_changes_between_members_as_percent_of_their_mean_size": null}, "HSE06 against r²SCAN+rVV10": {"on_each_member's_sign": {"agree": 2, "disagree": 0}, "on_each_pair's_order": {"agree": 0, "disagree": 0, "too_close_to_tell": 1}, "mean_difference": 0.0695, "mean_absolute_difference_as_percent_of_the_mean_size": 11.1, "mean_absolute_difference_in_changes_between_members_as_percent_of_their_mean_size": null}}}]}